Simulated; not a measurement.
{"film": "amorphous InGaZnO₄ of low density (4.75 g/cm³)", "defect": "an oxygen vacancy", "series": "Oxygen vacancies in amorphous InGaZnO₄ of low density (4.75 g/cm³), from site to site", "method": "Plane-wave PAW DFT in our DFT code, at the one k-point (¼, ¼, ¼) and at the film's own fixed lattice. r²SCAN found the structures, with the middle of a smooth cutoff at 330 eV in the searches and then at 540 eV. HSE06, DD-PBE0 and HISS are single points at those structures, at 510 eV. DD-PBE0 has 1/ε∞ = 0.337 of exact exchange, by the film's calculated ε∞, and HISS is a double range-separated hybrid. An even number of electrons was relaxed without spin, and then tested for a lower magnetic state in r²SCAN, but in the hybrids only at saddles with a narrow gap. \"HSE06, relaxed\" is no single point, but has each structure converged again in HSE06. At each charge DFT relaxed starting structures about the site, and for a full shell that stayed there a learned potential proposed more. The lowest form at the site was taken, which needn't be the lowest in the cell. Where hops were searched, it then settled, step by step, into any lower minimum that it reaches with its electrons kept, either over less than 0.2 eV or, if that minimum is no hop away, by a way no higher than its lowest hop. Values are for the settled form unless they say otherwise. A vacancy lies at that O site of the perfect film which is left over when all O are matched to those by the least movement, so it can move while trapped electrons stay on some of the same metals. An ionised one often settles at another site, and its main level then includes that move. Annealing, which wasn't done, would let an ionised one find lower sites and the glass close up further about it, and so raise its levels. A hop moves an O or H by over 1.5 Å to another site, or changes what an H is bonded to. It keeps any trapped electrons at every minimum and saddle on its way, and in r²SCAN has a barrier back of at least 0.15 eV. Its barrier is r²SCAN's highest saddle over the start, with no zero-point energy or correction for images. Where it has several, those within 0.1 eV of that one were tested too, and some lower ones, as where its prefactor is large. Its rate adds the waiting time over any of them that lengthens the wait by a quarter or more in some method. An untested one may still be the slowest. A rate is along that one way, and counts no time in any minimum but the start. A hop's end may fall further. A single hop may be undone, so these aren't the activation energies of diffusion. Climbing-image nudged elastic bands (NEBs) ran towards the likeliest neighbouring minima. A saddle was sought at each hump, and any that converged was relaxed down both sides, until saddles, or NEBs with no hump, joined the two ends, or a few rounds had run. The lowest hops found are given, with each sort of end in turn. Rates are from harmonic transition-state theory with quantum modes and no thermal expansion, times Skodje and Truhlar's tunnelling factor for a parabolic barrier. A prefactor is one saddle's rate divided by exp(−barrier/kT), so it includes the zero-point energy, which the barrier leaves out. Every method's rate has r²SCAN's prefactor, in which any other mode within 15 cm⁻¹ of zero counts as 15. The modes are the whole cell's, at the lower cutoff. Structures and charges are r²SCAN's. In, Ga and Zn count as bonded to O within 2.65, 2.35 and 2.5 Å, and to H within 2.45, 2.2 and 2.25. A bond to O is broken or made if it passes that by 0.15 Å on both sides. Coordinates are in Å from the O, the vacant site, the H or the middle of two H.", "film's_making": "The film is modelled by 8 cubic, periodic and stoichiometric cells of 168 atoms, with no surface and no hydrogen of their own. A learned potential cooled each from a melt, at 10 K/ps from 1,900 to 700 K, in a swollen box that it then released, which left it less dense, with wider voids. r²SCAN relaxed the cells to zero pressure, though a cube keeps a shear stress of about 1 GPa, and aged them: it put a vacancy (neutral, and +2) or a proton at each O, or a hydride beside each metal atom, relaxed, undid that and relaxed again, and kept any form that was over 0.04 eV lower with no O–O or metal–metal bond. A wider search can still find lower ones. A sputtered or ALD film isn't made so, and its structure may differ.", "known_errors": "At 34 sites r²SCAN's search was repeated with twice the effort and another seed. Of their 50 lowest barriers, 37 stayed within 0.05 eV. The rest moved by a median of 24%, and three several-fold, mostly as the defect began in another form. At the full cutoff and with opposite finite differences, 12 hops' r²SCAN prefactors moved by 0.08 of a decade (root mean square; 20%), but the harmonic approximation itself wasn't tested. Converged again in cells eight times as large, in r²SCAN at the lower cutoff, 61 barriers moved by 0.10 eV (root mean square; 12% of their mean), and most where the defect rearranges the film widely. Nine more had saddles whose filled level lay over r²SCAN's conduction edge or within 0.3 eV of it, and at least four of those ionised. Even with their electrons kept at the defect, the nine fell by 25% on average (17% in HSE06 at those structures), and two by over 75%. At the same structures, 31 r²SCAN barriers differed in VASP by 0.05 eV (root mean square; 6%). Against the RPA at the same structures, 36 barriers of defects with H were on average 12% lower in r²SCAN, and 7 to 8% in HSE06 and DD-PBE0, while HISS's scattered by 12%. For 24 of bare vacancies, the root mean square difference was 5% in HSE06 and DD-PBE0, 10% in r²SCAN and 14% in HISS. ", "lab_check": "We found no measured barrier or rate that is known to be this defect's, so these values are unchecked. Models of films' anneals and transistors' drift that were built on like calculations have missed their tests against measurements.", "cell": {"atoms": "In24 Ga24 Zn24 O96", "side_Å": 13.65, "film's_density_g/cm³": 4.75}, "site": "cell 3, site 133 (Ga2Zn), an O that was chosen at random, apart from its cell's others", "charges": [{"charge": "+2", "start": {"vacant_O_site_in_the_perfect_film,_which_isn't_the_chosen_one": {"its_metals_(and_how_many_O_each_has)": "Zn at 1.94 Å (4 O), Ga at 1.97 Å (5 O), In at 2.11 Å (5 O), In at 2.32 Å (5 O)", "Bader_charge_e": -1.3, "electron's_potential_energy_over_the_mean_at_O_eV": -0.15}}, "search": "23 relaxations at neighbouring places, 66 NEBs and 73 saddles, after pooling with another search in this cell", "hops": [{"hop": "the vacancy moves", "saddles_on_the_way": 2, "at_the_highest": "a rearrangement on the way", "film's_change": {"furthest_move": "O by 1.59 Å", "move_over_0.5_Å": "5 O, 3 Ga and 2 Zn", "bonds_broken": "1 In–O, 1 Ga–O and 3 Zn–O", "bonds_made": "1 In–O, 1 Ga–O and 1 Zn–O"}, "saddle": {"its_unstable_mode_moves_most": "Ga", "moving_O's_metals": "Zn at 1.96 Å (4 O), Zn at 2.12 Å (4 O), Zn at 2.18 Å (4 O), Ga at 2.35 Å (4 O), In at 2.36 Å (5 O)", "atoms_within_3.5_Å_of_the_moving_O_xyz": "O 0.00 0.00 0.00; Zn 1.05 -0.90 -1.38; Zn 0.80 1.79 -0.81; Zn -1.42 0.51 1.57; Ga -1.84 0.40 -1.41; In 0.17 -2.13 1.00; O -0.53 1.35 -2.26; O -2.79 0.50 0.14; O -1.00 -1.25 2.42; O 0.39 -2.71 -1.00; O 2.88 -0.87 -0.69; O -2.39 -1.36 -1.77; O 0.47 3.36 0.27; O -1.02 1.95 2.72", "imaginary_wavenumber_cm⁻¹": 121}, "end": {"metals_about_the_emptied_site": "In2Ga2"}, "end_over_the_start_eV": {"r²SCAN": 0.41, "HSE06": 0.43, "DD-PBE0": 0.44, "HISS": 0.49, "HSE06, relaxed": 0.44}, "barrier_eV": {"r²SCAN": 0.66, "HSE06": 0.75, "DD-PBE0": 0.84, "HISS": 0.94, "HSE06, relaxed": 0.77}, "barrier's_range_across_methods": {"eV": 0.28, "percent_of_their_mean": 35}, "repeats": [{"method": "r²SCAN in VASP 6.6.1, with its usual PAW potentials (In_d, Ga_d, Zn, O and H), at 600 eV and at the same k-point and structures. Where a filled level lies within 0.5 eV of the conduction edge, the lower of a singlet and a triplet is taken. A charged cell's PBEsol start warns of BRMIX, as it begins from neutral atoms.", "barrier_eV": 0.63}], "zero-point_change_eV": -0.05, "rates": {"100 °C": {"prefactor_THz": 28.0, "log10_of_the_rate_per_second": {"r²SCAN": 4.5, "HSE06": 3.3, "DD-PBE0": 2.1, "HISS": 0.8, "HSE06, relaxed": 3.1}, "range_in_decades": 3.7}, "250 °C": {"prefactor_THz": 22.0, "log10_of_the_rate_per_second": {"r²SCAN": 7.0, "HSE06": 6.1, "DD-PBE0": 5.2, "HISS": 4.3, "HSE06, relaxed": 5.9}, "range_in_decades": 2.7}, "400 °C": {"prefactor_THz": 20.0, "log10_of_the_rate_per_second": {"r²SCAN": 8.4, "HSE06": 7.7, "DD-PBE0": 7.0, "HISS": 6.3, "HSE06, relaxed": 7.6}, "range_in_decades": 2.1}}}, {"hop": "the vacancy moves", "saddles_on_the_way": 1, "film's_change": {"furthest_move": "O by 2.02 Å", "move_over_0.5_Å": "3 O, 3 In and 1 Ga", "bonds_broken": "4 In–O and 1 Ga–O", "bonds_made": "3 In–O and 1 Ga–O"}, "saddle": {"its_unstable_mode_moves_most": "O", "moving_O's_metals": "Ga at 1.78 Å (4 O), In at 2.00 Å (4 O)", "atoms_within_3.5_Å_of_the_moving_O_xyz": "O 0.00 0.00 0.00; Ga -0.31 -1.04 1.41; In -1.29 1.29 -0.81; O 1.30 -0.57 2.29; In 1.62 1.53 2.20; O -2.76 1.35 0.62; O -1.63 -0.62 2.61; O -0.19 3.01 -0.99; O -0.25 -2.88 1.45", "imaginary_wavenumber_cm⁻¹": 84}, "end": {"metals_about_the_emptied_site": "In2Ga"}, "end_over_the_start_eV": {"r²SCAN": 0.78, "HSE06": 0.63, "DD-PBE0": 0.59, "HISS": 0.57, "HSE06, relaxed": 0.64}, "barrier_eV": {"r²SCAN": 1.05, "HSE06": 0.86, "DD-PBE0": 0.83, "HISS": 0.82, "HSE06, relaxed": 0.87}, "barrier's_range_across_methods": {"eV": 0.23, "percent_of_their_mean": 26}, "zero-point_change_eV": 0.02, "rates": {"100 °C": {"prefactor_THz": 11.0, "log10_of_the_rate_per_second": {"r²SCAN": -1.1, "HSE06": 1.4, "DD-PBE0": 1.8, "HISS": 2.0, "HSE06, relaxed": 1.3}, "range_in_decades": 3.1}, "250 °C": {"prefactor_THz": 14.0, "log10_of_the_rate_per_second": {"r²SCAN": 3.1, "HSE06": 4.9, "DD-PBE0": 5.2, "HISS": 5.3, "HSE06, relaxed": 4.7}, "range_in_decades": 2.2}, "400 °C": {"prefactor_THz": 16.0, "log10_of_the_rate_per_second": {"r²SCAN": 5.4, "HSE06": 6.8, "DD-PBE0": 7.0, "HISS": 7.1, "HSE06, relaxed": 6.7}, "range_in_decades": 1.7}}}, {"hop": "the vacancy moves", "saddles_on_the_way": 1, "film's_change": {"furthest_move": "O by 2.24 Å", "move_over_0.5_Å": "7 O, 1 Zn and 3 In", "bonds_broken": "3 In–O and 1 Zn–O", "bonds_made": "3 In–O and 2 Zn–O"}, "saddle": {"its_unstable_mode_moves_most": "O", "moving_O's_metals": "Ga at 1.82 Å (4 O), Zn at 1.90 Å (4 O), In at 2.55 Å (5 O)", "atoms_within_3.5_Å_of_the_moving_O_xyz": "O 0.00 0.00 0.00; Ga 0.45 -1.28 -1.22; Zn -1.39 1.30 -0.05; O 2.24 -0.92 -0.57; In 2.20 1.24 -0.37; Zn -0.60 -1.90 1.70; O -2.03 0.86 1.82; O -0.60 -0.97 -2.75; Ga 2.47 -0.98 1.37; O 2.52 0.88 1.66; O -1.91 1.63 -1.91; O 1.22 -1.78 2.34; O 0.67 -3.08 -1.12; O -1.22 3.20 0.57", "imaginary_wavenumber_cm⁻¹": 160}, "end": {"metals_about_the_emptied_site": "InGaZn"}, "end_over_the_start_eV": {"r²SCAN": 0.52, "HSE06": 0.49, "DD-PBE0": 0.56, "HISS": 0.63, "HSE06, relaxed": 0.51}, "barrier_eV": {"r²SCAN": 1.24, "HSE06": 1.12, "DD-PBE0": 1.17, "HISS": 1.18, "HSE06, relaxed": 1.15}, "barrier's_range_across_methods": {"eV": 0.12, "percent_of_their_mean": 10}, "zero-point_change_eV": 0.0, "rates": {"100 °C": {"prefactor_THz": 8.0, "log10_of_the_rate_per_second": {"r²SCAN": -3.8, "HSE06": -2.3, "DD-PBE0": -2.9, "HISS": -3.1, "HSE06, relaxed": -2.6}, "range_in_decades": 1.6}, "250 °C": {"prefactor_THz": 8.2, "log10_of_the_rate_per_second": {"r²SCAN": 1.0, "HSE06": 2.1, "DD-PBE0": 1.6, "HISS": 1.5, "HSE06, relaxed": 1.9}, "range_in_decades": 1.1}, "400 °C": {"prefactor_THz": 8.3, "log10_of_the_rate_per_second": {"r²SCAN": 3.6, "HSE06": 4.5, "DD-PBE0": 4.2, "HISS": 4.1, "HSE06, relaxed": 4.3}, "range_in_decades": 0.9}}}]}, {"charge": "0", "start": {"vacant_O_site_in_the_perfect_film": {"its_metals_(and_how_many_O_each_has)": "Ga at 1.83 Å (4 O), Ga at 1.85 Å (4 O), Zn at 1.90 Å (3 O)", "Bader_charge_e": -1.31, "electron's_potential_energy_over_the_mean_at_O_eV": 0.28}, "trapped_electrons": {"of_the_highest_filled_level": "Zn with 2 O has 15% (and gains 0.48 e), Ga with 3 O has 11% (and gains 0.48 e), Ga with 3 O has 9% (and gains 0.38 e)", "closest_of_those_metals": "Zn–Ga at 2.51 Å, against 3.01 in the perfect film"}}, "search": "9 relaxations at neighbouring places, 10 NEBs and 13 saddles", "ionising": "It can give electrons to the conduction band. In r²SCAN the lowest such way found has its top 0.78 eV over the start. That is only an upper bound, and has no rate, since the band lies well over its true edge at this k-point. That way is lower than any hop that was found at this charge, so in r²SCAN it would probably ionise first.", "hops": [{"hop": "the vacancy moves", "saddles_on_the_way": 1, "film's_change": {"furthest_move": "O by 1.77 Å", "move_over_0.5_Å": "2 O, 1 Ga and 1 Zn", "bonds_broken": "1 In–O", "bonds_made": "1 Zn–O"}, "saddle": {"its_unstable_mode_moves_most": "O", "moving_O's_metals": "Ga at 1.80 Å (3 O), Zn at 2.05 Å (3 O), In at 2.17 Å (5 O)", "atoms_within_3.5_Å_of_the_moving_O_xyz": "O 0.00 0.00 0.00; Ga -1.28 -0.10 1.26; Zn -0.21 -1.70 -1.12; In 2.15 -0.24 0.22; O 1.68 -1.69 -1.21; O -0.75 -1.03 2.73; O -2.78 0.80 0.98; O 2.25 -0.19 2.30; In 0.92 2.70 1.66; O 3.05 0.72 -1.53", "imaginary_wavenumber_cm⁻¹": 210}, "end": {"trapped_electrons": {"of_the_highest_filled_level": "In with 4 O has 24% (and gains 0.71 e), Ga with 3 O has 15% (and gains 0.44 e)", "closest_of_those_metals": "In–Ga at 2.75 Å, against 3.41 in the perfect film"}, "metals_about_the_emptied_site": "In2Ga"}, "end_over_the_start_eV": {"r²SCAN": 1.59, "HSE06": 1.67, "DD-PBE0": 1.76, "HISS": 1.87, "HSE06, relaxed": 1.65}, "barrier_eV": {"r²SCAN": 2.34, "HSE06": 2.6, "DD-PBE0": 2.84, "HISS": 3.01, "HSE06, relaxed": 2.62}, "barrier's_range_across_methods": {"eV": 0.67, "percent_of_their_mean": 25}, "repeats": [{"method": "r²SCAN in VASP 6.6.1, with its usual PAW potentials (In_d, Ga_d, Zn, O and H), at 600 eV and at the same k-point and structures. Where a filled level lies within 0.5 eV of the conduction edge, the lower of a singlet and a triplet is taken. A charged cell's PBEsol start warns of BRMIX, as it begins from neutral atoms.", "barrier_eV": 2.39}], "zero-point_change_eV": -0.09, "rates": {"100 °C": {"prefactor_THz": 63000.0, "log10_of_the_rate_per_second": {"HSE06": -18.3, "DD-PBE0": -21.5, "HISS": -23.9, "HSE06, relaxed": -18.5}, "range_in_decades": 5.6}, "250 °C": {"prefactor_THz": 52000.0, "log10_of_the_rate_per_second": {"HSE06": -8.3, "DD-PBE0": -10.6, "HISS": -12.3, "HSE06, relaxed": -8.5}, "range_in_decades": 4.0}, "400 °C": {"prefactor_THz": 48000.0, "log10_of_the_rate_per_second": {"HSE06": -2.8, "DD-PBE0": -4.6, "HISS": -5.9, "HSE06, relaxed": -2.9}, "range_in_decades": 3.1}}, "notes": ["At the saddle, in r²SCAN, the highest filled level lies over the conduction edge or within 0.3 eV of it, so in a larger cell the band may take its electrons.", "At the saddle, in HSE06, DD-PBE0 and HISS, two electrons are unpaired, though the structure was found without spin.", "Its prefactor is unusually large, as the modes are much softer at the saddle. The harmonic rate may be too high."]}]}], "note_on_the_runs": "A run of rough relaxations has up to four, with the time of all and the steps of the longest.", "run_times": ["rough r²SCAN relaxations of a search, in our DFT code, 8 runs (167 atoms): 65 to 691 s each on 8 vCPUs (AMD EPYC).", "rough r²SCAN bands, with their saddles and descents, in our DFT code, 76 runs (167 atoms): 162 to 2,147 s each on 8 vCPUs (AMD EPYC, AMD EPYC 9755, Intel Xeon).", "a rough r²SCAN saddle and its descents, in our DFT code, 3 runs (167 atoms): 300 to 562 s each on 4 vCPUs (AMD EPYC, AMD EPYC 9755).", "rough r²SCAN relaxations of a search, in our DFT code, 3 runs (167 atoms): 896 to 1,269 s each on 4 vCPUs (AMD EPYC 9755).", "r²SCAN saddle search and single point, in our DFT code, 5 runs (167 atoms): 334 to 1,255 s each on 8 vCPUs (AMD EPYC, AMD EPYC 9755, Intel Xeon).", "single points in HSE06, DD-PBE0, HISS, with the search for lower states, in our DFT code, 5 runs (167 atoms): 43 to 57 s each on one H100.", "HSE06 saddle search and single point, in our DFT code, 3 runs (167 atoms): 32 to 44 s each on one H100.", "r²SCAN relaxation and single point, in our DFT code, 4 runs (167 atoms): 309 to 653 s each on 8 vCPUs (AMD EPYC, Intel Xeon).", "HSE06 relaxation and single point, in our DFT code, 3 runs (167 atoms): 22 to 25 s each on one H100.", "the whole cell's rough r²SCAN force constants, by finite differences, in our DFT code, 4 runs (167 atoms): 179 to 189 s each on one H100.", "single points in HSE06, DD-PBE0, HISS, with the search for lower states, in our DFT code, 3 runs (167 atoms): 49 to 228 s each on one H200.", "HSE06 saddle search and single point, in our DFT code (167 atoms): 33 s on one H200.", "HSE06 relaxation and single point, in our DFT code (167 atoms): 29 s on one H200.", "the whole cell's rough r²SCAN force constants, by finite differences, in our DFT code, 2 runs (167 atoms): 183 to 205 s each on one H200."]}